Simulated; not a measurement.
{"film": "amorphous Ga₂O₃", "defect": "an added H₂ molecule", "series": "H₂ molecules in amorphous Ga₂O₃, from site to site", "method": "Plane-wave PAW DFT in our DFT code, at the one k-point (¼, ¼, ¼) and at the film's own fixed lattice. r²SCAN found the structures, with the middle of a smooth cutoff at 330 eV in the searches and then at 540 eV. HSE06, DD-PBE0 and HISS are single points at those structures, at 510 eV. DD-PBE0 has 1/ε∞ = 0.307 of exact exchange, by the film's calculated ε∞, and HISS is a double range-separated hybrid. An even number of electrons was relaxed without spin, and then tested for a lower magnetic state in r²SCAN, but in the hybrids only at saddles with a narrow gap. \"HSE06, relaxed\" is no single point, but has each structure converged again in HSE06. At each charge DFT relaxed starting structures about the site, and for a full shell that stayed there a learned potential proposed more. The lowest form at the site was taken, which needn't be the lowest in the cell. Where hops were searched, it then settled, step by step, into any lower minimum that it reaches with its electrons kept, either over less than 0.2 eV or, if that minimum is no hop away, by a way no higher than its lowest hop. Values are for the settled form unless they say otherwise. Only intact H₂ was searched, and a split pair may lie lower. Its turning is treated as a harmonic vibration, which is crude in a wide void. A hop moves an O or H by over 1.5 Å to another site, or changes what an H is bonded to. It keeps any trapped electrons at every minimum and saddle on its way, and in r²SCAN has a barrier back of at least 0.15 eV. Its barrier is r²SCAN's highest saddle over the start, with no zero-point energy or correction for images. Where it has several, those within 0.1 eV of that one were tested too, and some lower ones, as where its prefactor is large. Its rate adds the waiting time over any of them that lengthens the wait by a quarter or more in some method. An untested one may still be the slowest. A rate is along that one way, and counts no time in any minimum but the start. A hop's end may fall further. A single hop may be undone, so these aren't the activation energies of diffusion. Climbing-image nudged elastic bands (NEBs) ran towards the likeliest neighbouring minima. A saddle was sought at each hump, and any that converged was relaxed down both sides, until saddles, or NEBs with no hump, joined the two ends, or a few rounds had run. The lowest hops found are given, with each sort of end in turn. Rates are from harmonic transition-state theory with quantum modes and no thermal expansion, times Skodje and Truhlar's tunnelling factor for a parabolic barrier. A prefactor is one saddle's rate divided by exp(−barrier/kT), so it includes the zero-point energy, which the barrier leaves out. Every method's rate has r²SCAN's prefactor, in which any other mode within 15 cm⁻¹ of zero counts as 15. The modes are the whole cell's, at the lower cutoff. Structures and charges are r²SCAN's. In, Ga and Zn count as bonded to O within 2.65, 2.35 and 2.5 Å, and to H within 2.45, 2.2 and 2.25. A bond to O is broken or made if it passes that by 0.15 Å on both sides. Coordinates are in Å from the O, the vacant site, the H or the middle of two H.", "film's_making": "The film is modelled by 8 cubic, periodic and stoichiometric cells of 180 atoms, with no surface and no hydrogen of their own. A learned potential cooled each from a melt, at 10 K/ps from 1,900 to 700 K, at no pressure. r²SCAN relaxed the cells to zero pressure, though a cube keeps a shear stress of about 1 GPa, and aged them: it put a vacancy (neutral, and +2) or a proton at each O, or a hydride beside each metal atom, relaxed, undid that and relaxed again, and kept any form that was over 0.04 eV lower with no O–O or metal–metal bond. A wider search can still find lower ones. A sputtered or ALD film isn't made so, and its structure may differ.", "known_errors": "At 34 sites r²SCAN's search was repeated with twice the effort and another seed. Of their 50 lowest barriers, 37 stayed within 0.05 eV. The rest moved by a median of 24%, and three several-fold, mostly as the defect began in another form. At the full cutoff and with opposite finite differences, 12 hops' r²SCAN prefactors moved by 0.08 of a decade (root mean square; 20%), but the harmonic approximation itself wasn't tested. Converged again in cells eight times as large, in r²SCAN at the lower cutoff, 61 barriers moved by 0.10 eV (root mean square; 12% of their mean), and most where the defect rearranges the film widely. Nine more had saddles whose filled level lay over r²SCAN's conduction edge or within 0.3 eV of it, and at least four of those ionised. Even with their electrons kept at the defect, the nine fell by 25% on average (17% in HSE06 at those structures), and two by over 75%. At the same structures, 31 r²SCAN barriers differed in VASP by 0.05 eV (root mean square; 6%). Against the RPA at the same structures, 36 barriers of defects with H were on average 12% lower in r²SCAN, and 7 to 8% in HSE06 and DD-PBE0, while HISS's scattered by 12%. For 24 of bare vacancies, the root mean square difference was 5% in HSE06 and DD-PBE0, 10% in r²SCAN and 14% in HISS.", "lab_check": "We found no measured barrier or rate that is known to be this defect's, so these values are unchecked. Models of films' anneals and transistors' drift that were built on like calculations have missed their tests against measurements.", "cell": {"atoms": "Ga72 O108", "side_Å": 12.87, "film's_density_g/cm³": 5.26}, "site": "cell 5, site 94, an O that was chosen beside its cell's widest void", "charges": [{"charge": "0", "start": {"hydrogen_is": "H₂", "hydrogen": [{"nearest_O_Å": 2.562, "other_H_Å": 0.746, "Bader_charge_e": -0.04}, {"nearest_O_Å": 2.237, "other_H_Å": 0.746, "Bader_charge_e": 0.03}]}, "search": "33 relaxations at neighbouring places, 35 NEBs and 33 saddles", "hops": [{"hop": "from H₂ to one H on metal and a hydroxyl", "saddles_on_the_way": 4, "at_the_highest": "a rearrangement on the way", "H_moves_Å": [1.51, 1.94], "film's_change": {"furthest_move": "O by 1.20 Å", "move_over_0.5_Å": "4 O and 2 Ga", "bonds_broken": "3 Ga–O", "bonds_made": "3 Ga–O"}, "saddle": {"its_unstable_mode_moves_most": "Ga", "hydrogen": [{"nearest_O_Å": 2.602, "its_metals": "Ga at 2.13 Å (3 O)", "other_H_Å": 0.765, "Bader_charge_e": -0.03}, {"nearest_O_Å": 2.185, "its_metals": "Ga at 2.12 Å (3 O)", "other_H_Å": 0.765, "Bader_charge_e": 0.06}], "atoms_within_3.5_Å_of_the_moving_H_xyz": "H 0.00 0.00 0.00; H -0.35 0.13 -0.67; Ga -0.30 -1.99 -0.70; O -1.06 -0.25 2.36; O 1.77 -0.58 2.13; O -0.01 -2.73 0.95; O -1.88 0.27 -2.22; Ga 0.25 -1.60 2.45; O 1.15 -2.16 -1.71; O -2.05 -2.18 -0.97; O -1.94 2.67 -0.15; O 0.59 2.30 2.31", "imaginary_wavenumber_cm⁻¹": 91}, "end": {"hydrogen_is": "one H on metal and a hydroxyl", "hydrogen": [{"nearest_O_Å": 2.559, "its_metals": "Ga at 1.57 Å (3 O)", "other_H_Å": 1.585, "Bader_charge_e": -0.4}, {"nearest_O_Å": 0.989, "next_O_Å": 2.65, "between_those_O_Å": 2.8, "nearest_O's_metals": "Ga at 1.97 Å (5 O), Ga at 2.01 Å (4 O), Ga at 2.06 Å (5 O)", "other_H_Å": 1.585, "Bader_charge_e": 0.6}]}, "end_over_the_start_eV": {"r²SCAN": 0.21, "HSE06": 0.2, "DD-PBE0": 0.23, "HISS": 0.29, "HSE06, relaxed": 0.21}, "barrier_eV": {"r²SCAN": 0.97, "HSE06": 1.02, "DD-PBE0": 1.05, "HISS": 1.14, "HSE06, relaxed": 1.03}, "barrier's_range_across_methods": {"eV": 0.17, "percent_of_their_mean": 16}, "repeats": [{"method": "Exact exchange with RPA correlation in our DFT code, on r²SCAN's orbitals, with a screening cutoff of 200 eV and at the same k-point and structures. The program warns of so coarse a mesh, but in one InGaZnO₄ cell a 2×2×2 one moved a level and two barriers by under 0.01 eV (about 1% of a barrier).", "barrier_eV": 1.06}], "zero-point_change_eV": 0.0, "rates": {"100 °C": {"prefactor_THz": 2.3, "log10_of_the_rate_per_second": {"r²SCAN": -0.7, "HSE06": -1.4, "DD-PBE0": -1.8, "HISS": -3.0, "HSE06, relaxed": -1.5}, "range_in_decades": 2.3, "H's_rate_over_D's": 1.0}, "250 °C": {"prefactor_THz": 2.2, "log10_of_the_rate_per_second": {"r²SCAN": 3.0, "HSE06": 2.5, "DD-PBE0": 2.2, "HISS": 1.4, "HSE06, relaxed": 2.5}, "range_in_decades": 1.6, "H's_rate_over_D's": 1.0}, "400 °C": {"prefactor_THz": 2.2, "log10_of_the_rate_per_second": {"r²SCAN": 5.1, "HSE06": 4.7, "DD-PBE0": 4.5, "HISS": 3.8, "HSE06, relaxed": 4.7}, "range_in_decades": 1.3, "H's_rate_over_D's": 1.0}}}, {"hop": "from H₂ to one H on metal and a hydroxyl", "saddles_on_the_way": 1, "H_moves_Å": [1.66, 1.37], "film's_change": {"furthest_move": "Ga by 0.77 Å", "move_over_0.5_Å": "2 Ga and 1 O", "bonds_broken": "1 Ga–O"}, "saddle": {"its_unstable_mode_moves_most": "H", "hydrogen": [{"nearest_O_Å": 2.136, "its_metals": "Ga at 1.92 Å (4 O)", "other_H_Å": 1.071, "Bader_charge_e": -0.44}, {"nearest_O_Å": 1.183, "next_O_Å": 3.02, "between_those_O_Å": 3.56, "nearest_O's_metals": "Ga at 1.81 Å (4 O), Ga at 1.89 Å (4 O)", "other_H_Å": 1.071, "Bader_charge_e": 0.45}], "atoms_within_3.5_Å_of_the_moving_H_xyz": "H 0.00 0.00 0.00; H -0.87 -0.02 0.63; O 0.68 -0.68 -0.68; Ga -0.68 -1.81 -0.02; Ga 2.46 -0.67 -1.02; O 1.09 -0.13 2.81; O -2.52 0.63 -1.60; O -0.69 -2.44 1.74; O 0.00 0.84 -3.06; O -2.47 -2.00 -0.49; Ga -0.47 -1.11 3.00; O 3.15 1.03 -0.77; O 1.05 2.98 -1.36", "imaginary_wavenumber_cm⁻¹": 1246}, "end": {"hydrogen_is": "one H on metal and a hydroxyl", "hydrogen": [{"nearest_O_Å": 2.436, "its_metals": "Ga at 1.57 Å (4 O)", "other_H_Å": 2.208, "Bader_charge_e": -0.4}, {"nearest_O_Å": 0.967, "next_O_Å": 2.49, "between_those_O_Å": 2.87, "nearest_O's_metals": "Ga at 1.84 Å (4 O), Ga at 2.06 Å (4 O)", "other_H_Å": 2.208, "Bader_charge_e": 0.6}]}, "end_over_the_start_eV": {"r²SCAN": 0.36, "HSE06": 0.22, "DD-PBE0": 0.15, "HISS": 0.05, "HSE06, relaxed": 0.23}, "barrier_eV": {"r²SCAN": 1.18, "HSE06": 1.13, "DD-PBE0": 1.11, "HISS": 1.14, "HSE06, relaxed": 1.13}, "barrier's_range_across_methods": {"eV": 0.06, "percent_of_their_mean": 6}, "zero-point_change_eV": 0.0, "rates": {"100 °C": {"prefactor_THz": 12.0, "log10_of_the_rate_per_second": {"r²SCAN": -2.8, "HSE06": -2.2, "DD-PBE0": -2.0, "HISS": -2.3, "HSE06, relaxed": -2.2}, "range_in_decades": 0.9, "H's_rate_over_D's": 4.5}, "250 °C": {"prefactor_THz": 4.2, "log10_of_the_rate_per_second": {"r²SCAN": 1.3, "HSE06": 1.7, "DD-PBE0": 1.9, "HISS": 1.7, "HSE06, relaxed": 1.7}, "range_in_decades": 0.6, "H's_rate_over_D's": 2.9}, "400 °C": {"prefactor_THz": 2.5, "log10_of_the_rate_per_second": {"r²SCAN": 3.6, "HSE06": 3.9, "DD-PBE0": 4.1, "HISS": 3.9, "HSE06, relaxed": 3.9}, "range_in_decades": 0.5, "H's_rate_over_D's": 2.4}}}, {"hop": "from H₂ to one H on metal and a hydroxyl", "saddles_on_the_way": 1, "H_moves_Å": [1.98, 0.48], "film's_change": {"furthest_move": "Ga by 1.42 Å", "move_over_0.5_Å": "2 Ga", "bonds_broken": "1 Ga–O", "bonds_made": "1 Ga–O"}, "saddle": {"its_unstable_mode_moves_most": "H", "hydrogen": [{"nearest_O_Å": 1.183, "next_O_Å": 2.66, "between_those_O_Å": 2.86, "nearest_O's_metals": "Ga at 1.95 Å (5 O), Ga at 1.97 Å (5 O), Ga at 2.20 Å (5 O)", "other_H_Å": 1.098, "Bader_charge_e": 0.48}, {"nearest_O_Å": 2.279, "its_metals": "Ga at 1.85 Å (4 O)", "other_H_Å": 1.098, "Bader_charge_e": -0.45}], "atoms_within_3.5_Å_of_the_moving_H_xyz": "H 0.00 0.00 0.00; H -0.04 -0.50 0.98; O 0.14 0.59 -1.02; Ga 1.96 0.22 -1.66; O 2.19 -1.36 -0.65; O 0.24 2.41 1.09; Ga -0.38 2.47 -0.97; Ga 0.37 -0.60 2.77; O 2.94 0.89 0.24; O -0.38 -3.01 -0.62; Ga -0.93 0.44 -2.94; Ga 1.98 1.75 1.70; O 2.05 0.01 2.38; O -0.99 0.63 3.04; Ga 3.06 -0.86 0.98; O -0.88 -1.42 -2.99; Ga 1.38 -3.02 -0.91", "imaginary_wavenumber_cm⁻¹": 954}, "end": {"hydrogen_is": "one H on metal and a hydroxyl", "hydrogen": [{"nearest_O_Å": 0.991, "next_O_Å": 2.65, "between_those_O_Å": 2.81, "nearest_O's_metals": "Ga at 2.00 Å (4 O), Ga at 2.02 Å (5 O), Ga at 2.14 Å (5 O)", "other_H_Å": 1.499, "Bader_charge_e": 0.6}, {"nearest_O_Å": 2.478, "its_metals": "Ga at 1.54 Å (3 O)", "other_H_Å": 1.499, "Bader_charge_e": -0.36}]}, "end_over_the_start_eV": {"r²SCAN": 0.75, "HSE06": 0.69, "DD-PBE0": 0.7, "HISS": 0.67, "HSE06, relaxed": 0.7}, "barrier_eV": {"r²SCAN": 1.29, "HSE06": 1.36, "DD-PBE0": 1.42, "HISS": 1.57, "HSE06, relaxed": 1.37}, "barrier's_range_across_methods": {"eV": 0.28, "percent_of_their_mean": 20}, "zero-point_change_eV": -0.05, "rates": {"100 °C": {"prefactor_THz": 5.3, "log10_of_the_rate_per_second": {"r²SCAN": -4.7, "HSE06": -5.7, "DD-PBE0": -6.5, "HISS": -8.5, "HSE06, relaxed": -5.7}, "range_in_decades": 3.8, "H's_rate_over_D's": 3.3}, "250 °C": {"prefactor_THz": 1.8, "log10_of_the_rate_per_second": {"r²SCAN": -0.2, "HSE06": -0.9, "DD-PBE0": -1.5, "HISS": -2.9, "HSE06, relaxed": -0.9}, "range_in_decades": 2.7, "H's_rate_over_D's": 2.6}, "400 °C": {"prefactor_THz": 0.99, "log10_of_the_rate_per_second": {"r²SCAN": 2.3, "HSE06": 1.8, "DD-PBE0": 1.3, "HISS": 0.2, "HSE06, relaxed": 1.8}, "range_in_decades": 2.1, "H's_rate_over_D's": 2.3}}}, {"hop": "H₂ moves to another place", "saddles_on_the_way": 1, "H_moves_Å": [5.9, 4.91], "film's_change": {"furthest_move": "O by 0.10 Å"}, "saddle": {"its_unstable_mode_moves_most": "H", "hydrogen": [{"nearest_O_Å": 1.985, "its_metals": "Ga at 2.15 Å (4 O)", "other_H_Å": 0.742, "Bader_charge_e": -0.06}, {"nearest_O_Å": 1.974, "its_metals": "Ga at 2.16 Å (4 O)", "other_H_Å": 0.742, "Bader_charge_e": 0.05}], "atoms_within_3.5_Å_of_the_moving_H_xyz": "H 0.00 0.00 0.00; H 0.73 0.10 -0.04; O -1.59 1.09 -0.47; Ga 0.63 -1.63 1.25; O -1.22 -1.61 0.80; Ga -0.69 0.83 -2.07; O 1.08 1.28 -1.81; O 2.01 -0.47 1.36; Ga -2.42 -0.60 -0.40; O -1.41 -0.89 -1.97; Ga -2.11 2.72 0.14", "imaginary_wavenumber_cm⁻¹": 353}, "end": {"hydrogen_is": "H₂", "hydrogen": [{"nearest_O_Å": 2.389, "other_H_Å": 0.747, "Bader_charge_e": 0.0}, {"nearest_O_Å": 2.229, "other_H_Å": 0.747, "Bader_charge_e": -0.01}]}, "end_over_the_start_eV": {"r²SCAN": 0.17, "HSE06": 0.21, "DD-PBE0": 0.21, "HISS": 0.22, "HSE06, relaxed": 0.2}, "barrier_eV": {"r²SCAN": 1.31, "HSE06": 1.33, "DD-PBE0": 1.33, "HISS": 1.36, "HSE06, relaxed": 1.33}, "barrier's_range_across_methods": {"eV": 0.05, "percent_of_their_mean": 3}, "zero-point_change_eV": 0.05, "rates": {"100 °C": {"prefactor_THz": 1.1, "log10_of_the_rate_per_second": {"r²SCAN": -5.7, "HSE06": -5.9, "DD-PBE0": -5.9, "HISS": -6.3, "HSE06, relaxed": -5.9}, "range_in_decades": 0.6, "H's_rate_over_D's": 1.0}, "250 °C": {"prefactor_THz": 1.4, "log10_of_the_rate_per_second": {"r²SCAN": -0.5, "HSE06": -0.7, "DD-PBE0": -0.7, "HISS": -0.9, "HSE06, relaxed": -0.7}, "range_in_decades": 0.4, "H's_rate_over_D's": 1.1}, "400 °C": {"prefactor_THz": 1.6, "log10_of_the_rate_per_second": {"r²SCAN": 2.4, "HSE06": 2.3, "DD-PBE0": 2.3, "HISS": 2.0, "HSE06, relaxed": 2.2}, "range_in_decades": 0.3, "H's_rate_over_D's": 1.2}}}]}], "note_on_the_runs": "A run of rough relaxations has up to four, with the time of all and the steps of the longest.", "run_times": ["rough r²SCAN relaxations of a search, in our DFT code, 9 runs (182 atoms): 138 to 660 s each on 8 vCPUs (AMD EPYC, Intel Xeon).", "rough r²SCAN bands, with their saddles and descents, in our DFT code, 35 runs (182 atoms): 178 to 2,999 s each on 8 vCPUs (AMD EPYC, Intel Xeon).", "r²SCAN saddle search and single point, in our DFT code, 4 runs (182 atoms): 264 to 421 s each on 8 vCPUs (AMD EPYC).", "single points in HSE06, DD-PBE0, HISS, with the search for lower states, in our DFT code, 2 runs (182 atoms): 53 to 55 s each on one H100.", "HSE06 saddle search and single point, in our DFT code (182 atoms): 29 s on one H100.", "r²SCAN relaxation and single point, in our DFT code, 4 runs (182 atoms): 180 to 300 s each on 8 vCPUs (AMD EPYC).", "HSE06 relaxation and single point, in our DFT code (182 atoms): 23 s on one H100.", "the whole cell's rough r²SCAN force constants, by finite differences, in our DFT code, 4 runs (182 atoms): 169 to 234 s each on one H200.", "the whole cell's rough r²SCAN force constants, by finite differences, in our DFT code (182 atoms): 209 s on one H100.", "single points in HSE06, DD-PBE0, HISS, with the search for lower states, in our DFT code, 6 runs (182 atoms): 37 to 63 s each on one H200.", "HSE06 saddle search and single point, in our DFT code, 3 runs (182 atoms): 28 to 46 s each on one H200.", "HSE06 relaxation and single point, in our DFT code, 3 runs (182 atoms): 20 to 26 s each on one H200.", "single point with r²SCAN, then the RPA, in our DFT code (182 atoms): 85 s on one H200.", "single point with r²SCAN, then the RPA, in our DFT code (182 atoms): 89 s on one H100."]}